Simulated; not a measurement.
{"formula": "MgNb3Se6", "space_group": "P6_322", "property": "plasma frequency and Fermi velocity", "method": {"name": "r²SCAN", "program": "The DFT code and BoltzTraP2 26.3.1", "known_error": "In our tests on 28 metals, its plasma frequencies missed the measured ones by 13% in the median and were mostly too high, most of all in the magnets Fe and FeSn, at 1.7 and 2.6 times the measured."}, "notes": ["BoltzTraP2 interpolated the bands from 312 irreducible k-points. The sums over the Fermi surface are at 300 K, without spin–orbit coupling. The plasma frequency is Drude's, unscreened. All electrons are taken to have one mean free path λ, which isn't calculated. Correlations that make electrons heavier are left out."], "values": {"plasma_frequency_eV": 2.27, "rms_fermi_velocity_1e5_m_per_s": 3.4, "resistivity_times_mean_free_path_1e-16_ohm_m2": 32.9, "lowest_plasma_frequency_eV": 1.51, "highest_plasma_frequency_eV": 2.57, "resistivity_times_mean_free_path_along_best_axis_1e-16_ohm_m2": 25.3, "resistivity_times_mean_free_path_along_worst_axis_1e-16_ohm_m2": 82.3}, "structure": {"cell": {"a": 6.068, "c": 13.485}, "sites": [["Mg", "2c", "1/3", "2/3", 0.25], ["Nb", "2a", 0, 0, 0], ["Nb", "4f", "1/3", "2/3", 0.5003], ["Se", "12i", 0.0043, 0.3333, 0.8772]], "relaxed_in": "r²SCAN", "starting_structure": "a guess, made by putting other elements into another crystal's structure, and relaxing or resizing it with learned potentials"}, "ground_state": {"method": "r²SCAN", "program": "dft", "energy_above_hull_meV_per_atom": 0, "magnetic_order": "none"}, "notes_on_the_results": {"notes": ["The plasma frequency is 2.57 eV in the ab plane and 1.51 along c, with a root mean square of 2.27. On their own k-mesh, these sums have 0.37 states per eV and atom at the Fermi level.", "The resistivity times λ is 25.3 × 10⁻¹⁶ Ω m² in the ab plane and 82.3 along c, with a harmonic mean of 32.9."]}, "run_times": {"this_property": ["r²SCAN single point with band energies, 7 runs (20 atoms, 147 k-points): from 26 s (bands at 30 k-points) to 3.6 min (bands at 320 k-points) on 16 vCPUs (Intel Xeon), summing to 14 min.", "BoltzTraP2, band interpolation and Boltzmann transport, 4 runs (20 atoms, 6 bands): from 3 s (30 irreducible k-points) to 5 s (312 irreducible k-points) on 4 vCPUs (AMD EPYC), summing to 15 s.", "Together these used 3.9 vCPU-hours."]}}